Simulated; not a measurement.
{"reaction": "Mo(MeCp)(CO)(NO) + SiH3NHSiH3 → MoH(N(SiH3)2)(MeCp)(CO)(NO)", "site": "SiH3NHSiH3 stands for an imide bridge. The surface is silicon nitride.", "fragment": "Mo(MeCp)(CO)(NO) is a fragment of the precursor Mo(MeCp)(CO)2(NO), and the cost of making it is left out.", "what": "Oxidative addition. It breaks H–N, and makes Mo–H and Mo–N.", "abbreviations": {"MeCp": "methylcyclopentadienyl, C6H7"}, "about": "In area-selective deposition, unwanted growth often starts at a few sites or flaws of the surface that should stay bare. This is one first reaction at such a site, of a precursor, a fragment of one, an inhibitor, a co-reactant or a by-product. The second reactant is a small molecule that stands for one site of a surface, and its other groups only cap the bonds that would go on into the solid. It's free in the gas, so it lacks the solid's stiffness, crowding and neighbouring sites, and a cap that bends round and binds can set a value or a trend. Each molecule is taken as a monomer, though some dimerise, as many of Al's do. The entropies and rates are those of two free molecules, so they don't give a chance of sticking to a surface. The reaction was listed by rule, so the same pair may react faster in another way, and its molecules may never have been made. A complex may be held by a cap, and needn't be the lowest. Formulas show which atoms were joined at the start, and no multiple bonds.", "method": {"program": "PySCF 2.15.1, in Gaussian basis sets with density fitting. Elements beyond Kr have scalar-relativistic core potentials, and lighter ones no relativity.", "search": "The learned potential OrbMol-v2 searched each molecule's shapes, conformers and spins. It sought the path from random guesses with the bonds half made, and by drawing the free molecules together, and followed each saddle down on both sides. Isomers of one complex are taken to interconvert freely.", "structures": "The lowest few forms of each molecule and the lowest path's saddles were relaxed in ωB97X-D3(BJ), in def2-TZVP with def2-SVP on C and H. So were that path's intermediates, and the reactants' complex and the deepest one where the potential binds them by over 34 kJ/mol, in one whole spin. That functional also gave the harmonic vibrations (by finite differences), the dipoles, the Mayer bond orders and the Hirshfeld charges, whose free atoms are spherical, spin-restricted Hartree–Fock ones.", "energies": "Single points on those structures in def2-TZVPD, with no counterpoise correction. ωB97M-V is the main method, and each molecule has the spin that is lowest in it. Open shells are unrestricted, and so is a singlet saddle, pair's complex or molecule with a partly filled d shell, where ωB97X-D3(BJ) finds that lower. Those states were tested for stability only in that functional, from which the others start. The d⁰ molecules of Cr, Ru and Os were tested too, unless a doubt says otherwise, but are taken as open shells only where all four functionals prefer that by 8 kJ/mol or more, since exact exchange favours it. Other singlet molecules are restricted and untested. r²SCAN has no exact exchange, and usually puts barriers too low. Spin–orbit coupling is left out, but for the levels of free O, OH and halogen atoms, which are from separate first-order PBE0 runs in our DFT code.", "thermal_terms": "Ideal gases at 1 bar, of rigid rotors with unscaled harmonic vibrations, each in one conformer. The entropy of modes under about 100 cm⁻¹ is damped by Grimme's formula. All the methods share these terms.", "rates": "Transition-state theory from the free reactants over each saddle, with Eckart's tunnelling. That is in series with their meeting, as hard spheres 5 Å across, and with the products' parting, by detailed balance with such a meeting (or for a single product, with its falling apart at kT/h). They're forward rates, in the limit of high pressure, with any complex in a steady state. An error of 10 kJ/mol changes one eightfold at 300 °C. The shared entropies' error can be tenfold too, and isn't in the spread."}, "known_errors": ["Against measurements on small molecules, ωB97M-V missed three of our five marks. Its reaction enthalpies are off by 7 kJ/mol on average (8%) in 27 cases with no transition metal, which passed, and by 20 (24%) in 14 with one, which missed. Its 16 rates of abstraction are off threefold on average, which passed. Its 12 other rates are off twentyfold, and their changes between like cases by 106%, which missed. The worst are its only two of transition metals: Ti(NMe2)4 with NH3 is ten million times too slow, for no known reason, and Fe(CO)4 with H2, which changes spin, 20,000 times too fast. Its 20 activation energies are off by 7 kJ/mol (42%), which missed. In that order CCSD(T), which lacks that Ti case, is off by 6%, 16%, elevenfold, eightfold and 21%. Four more cases have no calculated rate. Nearly all the rates are of silanes and germanes, and none is of Mo, W, Ru, Rh or Ir, nor of an exchange between centres, a silylation, an addition to an oxo or a transfer of O.", "In 47 random cases with a rate, most of them small, a separate search from other random starts gave one over ten times higher in 1 (2%), by 300,000 times, and over ten times lower in 2.", "DFT refines only the potential's lowest saddle for a stage, unless that fails. ", "No site's model was checked against a measurement on a surface. So a small difference between two sites may be chance."], "molecules": {"Mo(MeCp)(CO)(NO)": {"spin": "singlet", "other_spins_over_it_kJ_mol": {"triplet": {"ωB97M-V": 20.3, "PW6B95-D3(BJ)": 29.6, "PBE0-D3(BJ)": 20.4, "r²SCAN-D4": 22.7}}, "charges_e": ["Mo +0.43"], "dipole_D": 4.03, "symmetry_number": 1}, "SiH3NHSiH3": {"spin": "singlet", "reacting_bonds": ["H–N 1.01 Å, order 0.91"], "dipole_D": 0.92, "symmetry_number": 2}, "MoH(N(SiH3)2)(MeCp)(CO)(NO)": {"spin": "singlet", "reacting_bonds": ["Mo–H 1.69 Å, order 0.76", "Mo–N 2.11 Å, order 0.72"], "charges_e": ["Mo +0.51"], "dipole_D": 4.49, "symmetry_number": 1}}, "the_parted_bond_in_the_product": "H–N 3.57 Å, order 0.00", "reaction_enthalpy_at_298_K_kJ_mol": {"ωB97M-V": -90.8, "PW6B95-D3(BJ)": -88.0, "PBE0-D3(BJ)": -90.4, "r²SCAN-D4": -98.8, "range": "10.8 kJ/mol, 12% of their mean size", "signs": "agree"}, "of_which_zero_point_kJ_mol": 0.3, "reaction_entropy_at_298_K_J_mol_K": -200.2, "ωB97M-V_reaction_free_energy_at_1_bar_kJ_mol": {"100 °C": -16.1, "200 °C": 3.8, "300 °C": 23.4, "400 °C": 42.8}, "paths": [{"whole_spin": "singlet", "tries": 288, "path": "The lowest found. A lower one may exist.", "stages": [{"saddle_between": "the reactants' complex and the product, by descents on the potential, whose saddle is like this one", "imaginary_mode_cm-1": "1192i", "enthalpy_over_the_free_reactants_at_298_K_kJ_mol": {"ωB97M-V": -19.9, "PW6B95-D3(BJ)": -25.1, "PBE0-D3(BJ)": -37.4, "r²SCAN-D4": -44.2, "range": "24.3 kJ/mol, 77% of their mean size", "signs": "agree"}, "of_which_zero_point_kJ_mol": -4.8, "entropy_at_298_K_J_mol_K": -200.0, "parting": ["H–N 1.51 Å, order 0.19"], "forming": ["Mo–H 1.72 Å, order 0.54", "Mo–N 2.18 Å, order 0.51"], "other_bonds_between_the_two": ["C–H 1.74 Å, order 0.20"], "charge_on_the_first_reactants_atoms_e": 0.23, "structure_Å": "Mo 0.00 0.00 0.00; C 2.75 0.37 2.04; H 3.20 -0.50 1.53; H 3.57 1.05 2.34; H 2.25 0.01 2.95; C 1.78 1.09 1.14; C 1.93 1.28 -0.28; H 2.75 0.91 -0.89; C 0.83 2.07 -0.74; H 0.67 2.39 -1.77; C -0.01 2.34 0.36; H -0.93 2.92 0.35; C 0.58 1.73 1.52; H 0.16 1.73 2.52; C -0.79 -0.33 -1.75; O -1.25 -0.49 -2.80; N 0.78 -1.59 -0.01; O 1.48 -2.53 -0.02; Si -2.92 0.76 1.54; H -4.09 0.16 2.22; H -2.44 1.90 2.38; H -3.32 1.33 0.23; N -1.72 -0.43 1.27; H -1.61 -0.59 -0.23; Si -1.31 -1.69 2.37; H -0.04 -1.38 3.10; H -2.39 -1.83 3.39; H -1.13 -2.98 1.67"}], "lowest_complexes_found": [{"what": "the reactants' complex", "enthalpy_over_the_free_reactants_at_298_K_kJ_mol": {"ωB97M-V": -161.9, "PW6B95-D3(BJ)": -158.7, "PBE0-D3(BJ)": -168.5, "r²SCAN-D4": -161.8, "range": "9.8 kJ/mol, 6% of their mean size", "signs": "agree"}, "entropy_at_298_K_J_mol_K": -198.9, "parting": ["H–N 1.01 Å, order 0.91"], "forming": ["Mo–H 4.43 Å, order 0.00", "Mo–N 3.55 Å, order 0.00"], "other_bonds_between_the_two": ["Mo–Si 2.48 Å, order 0.76", "Mo–H 1.73 Å, order 0.60"], "charge_on_the_first_reactants_atoms_e": 0.2}]}], "rates": {"°C": [100, 200, 300, 400], "log10_rate_constant_cm3_per_molecule_and_s": {"ωB97M-V": [-14.1, -14.5, -14.7, -14.8], "PW6B95-D3(BJ)": [-13.4, -13.9, -14.2, -14.4], "PBE0-D3(BJ)": [-11.6, -12.5, -13.1, -13.5], "r²SCAN-D4": [-10.7, -11.8, -12.5, -12.9], "range": [3.4, 2.7, 2.2, 1.9]}, "ωB97M-V_log10_chance_per_collision": [-4.5, -5.0, -5.3, -5.4], "ωB97M-V_limited_at_300_°C_by": "a saddle", "ωB97M-V_tunnelling_factor_at_the_highest_saddle": [1.0, 1.0, 1.0, 1.0]}, "doubts": ["Some of these results are doubtful; see the notes after them."], "notes_on_the_results": {"doubts": ["Its highest saddle lies below the free reactants in electronic energy, where transition-state theory overstates the rate. No barrier was sought on the way into the complex before it.", "At 100 °C and 1 bar a complex's free energy in ωB97M-V is 71 kJ/mol under both the free reactants' and the products'. So once collisions have cooled it the pair can be held there, and the products may come far more slowly than this rate, which counts only free reactants.", "The product's values are for its lowest isomer, whose new ligands are 139° apart. The path may end in a higher isomer that has them side by side, and no way between the two was sought."]}, "run_times": ["search over shapes, conformers and spins, with the learned potential OrbMol-v2, 2 runs (10 to 18 atoms): 15 to 96 s each on 4 vCPUs (AMD EPYC, Intel Xeon).", "ωB97X-D3(BJ) relaxations and vibrations, and single points in four functionals, in PySCF, 2 runs (18 to 28 atoms): 7,595 to 20,436 s each on 16 vCPUs (AMD EPYC).", "ωB97X-D3(BJ) relaxations and vibrations, and single points in four functionals, in PySCF (10 atoms): 154 s on 4 vCPUs (Intel Xeon).", "search over shapes, conformers and spins, with the learned potential OrbMol-v2 (28 atoms): 294 s on 16 vCPUs (AMD EPYC).", "search for a reaction's path, with the learned potential OrbMol-v2, 3 runs (28 atoms): 1,270 to 2,434 s each on 16 vCPUs (AMD EPYC).", "ωB97X-D3(BJ) saddle search and vibrations, and single points in four functionals, in PySCF (28 atoms): 5,845 s on 16 vCPUs (AMD EPYC).", "ωB97X-D3(BJ) relaxation of a complex, its vibrations, and single points in four functionals, in PySCF (28 atoms): 9,765 s on 16 vCPUs (AMD EPYC)."]}